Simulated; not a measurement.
{"material": "P6₃/mmc Ti₂AlN(0001) on P-4m2 InGaSb₂(100) [zincblende (110)]", "family": "metals on semiconductors and insulators", "design": {"substrate": "InGaSb2", "film": "Ti2AlN", "fit": 1}, "method": "One abrupt interface between two stoichiometric slabs in vacuum, at 0 K, with the film strained to the substrate. Indices are on the axes of each space group's standard setting. Each crystal was relaxed beforehand in r²SCAN+rVV10 in VASP. The learned potential PET-MAD ranked its faces and endings, and with D3 chose the arrangement, and but for magnetic metals and some other magnets set the film's thinning and inner displacements and each slab's far face, which DFT holds as they are. r²SCAN+rVV10 in our DFT code (PAW, 480 eV, dipole correction) relaxed up to 6 Å on each side of the interface, and the same atoms of each slab alone, for up to three pairs of endings. The values are those of the pair with the highest work of separation less the cost of its two cuts, which is the potential's less what the bare slabs gain in DFT. Band edges are those of the unstrained bulk crystals in HSE06, plus any spin–orbit shift, lined up by the atoms' potentials in each slab's middle, and followed to the interface along any field there. The spin–orbit shifts of InGaSb₂ are HSE06's own, on that build. They're how far the whole zone's edges move, against the mean potential, when the coupling is turned on.", "check_against_measurements": {"summary": "The barriers were compared with published measurements on 249 pairs, whatever face was measured and with a pair's two barriers related by its measured gap, and were 0.45 eV off for electrons and 0.53 for holes (root mean square), with the largest misses on wide gaps. Their differences between two substrates under one metal beat predicting none, though for electrons only narrowly without the gaps of over 5 eV, but those between two metals on one substrate didn't: they were 0.44 eV off against 0.38, though 70% of those measured at 0.2 eV or more had the right sign. The works were compared with those of 62 pairs, mostly from liquid drops on ceramics or glass and then raised by 28% (the median by which the solid metals' calculated surface energies exceed their liquids' measured surface tensions), and were 0.76 J/m² too high on average, most of all on nitrides, SiC and diamond, and their differences were worse than predicting none (1.04 against 0.54 J/m²). The dipole is unchecked. Where two metals' barriers were calculated to differ by 0.65 eV or more, the measured difference was typically a third of that, so a ranking of metals is the calculation's, and may not hold in real contacts. The 25 electron barriers that were calculated at 0.6 eV or less, with 1.5 eV or more for holes, were 0.5 eV too low on average. About a fifth of the library was added after this comparison: most of its magnets, ordered alloys and semimetals, every crystal of over 24 atoms, and those with Pr, Nd or a noble gas. Eleven electron barriers with those metals, seven of them Cr's, were then 0.77 eV off, or 0.43 without Cr on BN, which was 2.2 eV too low. Three more were stopped unfinished.", "properties": {"electron barrier": {"bar": "missed, with an error in a change of substrate of 0.63 eV, against a bar of 0.40 and 1.31 for predicting no change", "least_change_taken_as_resolved": "0.65 eV"}, "hole barrier": {"bar": "missed, with an error in a change of substrate of 0.80 eV, against a bar of 0.40 and 1.71 for predicting no change", "least_change_taken_as_resolved": "0.8 eV"}}, "failed": {"a barrier's change between two metals on one substrate": "an error of 0.44 eV, against a bar of 0.40 and 0.38 for predicting no change", "work of separation": "an error in a change of 1.04 J/m², against a bar of 0.45 and 0.54 for predicting no change"}}, "known_limit": "Against measurements of liquid metals on crystals with a gap, this method's works of separation did worse than predicting no change. They are those of ideal, clean faces, and can be many times the measured ones, above all on diamond, SiC and nitrides.", "warnings": ["Under this face, InGaSb₂'s ordered cell has planes with unlike shares of In and Ga, where a random alloy's are alike. So its bare levels and the values belong to this ordering and ending, and needn't be the alloy's.", "InGaSb₂ is a small ordered cell, which stands for a crystal whose mixed atoms are usually disordered. Its gap and band edges may differ from a random one's by a few tenths of an eV.", "Nothing tests how far the two crystals would react in time, or whether this interface could be grown. Other faces, endings or oxygen contents can give very different values."], "caution": "Some of these results are doubtful; see the notes after them.", "substrate": {"formula": "InGaSb2", "space_group": "P-4m2", "lattice_lengths_A": [4.445, 4.445, 6.388], "face": "(100)", "cells_in_the_ending": 1, "outer_planes_before_relaxing": "GaSb, InSb at 2.2 Å", "on_the_relaxed_bare_face": "each element's outermost atom lies at a depth of 0.0 Å for Sb, 0.9 Å for Ga and 2.4 Å for In", "hse06_gap_eV": 0.08, "r2scan_rvv10_gap_without_spin_orbit_coupling_eV": 0.06, "spin_orbit_coupling_included": true, "bare_ionisation_energy_eV": 4.56, "bare_electron_affinity_eV": 4.47}, "film": {"formula": "Ti2AlN", "space_group": "P6_3/mmc", "lattice_lengths_A": [2.975, 2.975, 13.605], "face": "(0001)", "cells_in_the_ending": 1, "outer_planes_before_relaxing": "Ti, N at 1.2 Å, Ti at 2.3 Å", "on_the_relaxed_bare_face": "each element's outermost atom lies at a depth of 0.0 Å for Ti, 1.1 Å for N and 4.5 Å for Al", "note": "The lattice lengths are the unstrained crystal's, and the bare levels the strained film's.", "bare_work_function_eV": 4.89}, "fit": "11 cells of Ti₂AlN(0001) on 3 of InGaSb₂(100), with [5-4-10] along [011], in 85.2 Å² and 148 atoms; the film is strained by +3.0% and −1.9% in the plane and −0.2% along its normal", "values": {"electron_barrier_eV": -0.19, "hole_barrier_eV": 0.28, "work_of_separation_J_per_m2": 2.69, "shortest_distance_across_A": 2.52, "interface_dipole_eV": 0.61}, "standard_errors": {"electron_barrier_eV": 0.2, "hole_barrier_eV": 0.2, "interface_dipole_eV": 0.2}, "definitions": {"electron_barrier_eV": "The substrate's conduction edge less the Fermi level.", "hole_barrier_eV": "The Fermi level less the substrate's valence edge.", "work_of_separation_J_per_m2": "The energy to part the interface into two relaxed slabs, with the film still strained.", "shortest_distance_across_A": "The shortest distance between an atom of the substrate and one of the film.", "interface_dipole_eV": "How far joining raises the film's levels against the substrate's, from where a common vacuum level puts them.", "standard_errors": "Rough allowances for tied endings, a field in a slab, charge in r²SCAN's bands or a semimetal's gap on the k-mesh. They aren't statistical, and leave out the method's own error."}, "search": ["the learned potential PET-MAD, with D3's dispersion, relaxed 64 placings of 4 pairs of endings, and has a work of separation of 2.95 J/m² for this one", "InGaSb₂ ends, before relaxing and in one cell of its face, in GaSb, InSb at 2.2 Å", "Ti₂AlN ends, before relaxing and in one cell of its face, in Ti, N at 1.2 Å, Ti at 2.3 Å", "InGaSb₂'s indices are on its ordered cell's axes, and its (100) is the (110) face of its parent zincblende"], "other_endings": ["in the same DFT with InGaSb₂ ending in InSb, GaSb at 2.2 Å, which ranks 0.09 J/m² behind: electron barrier −0.21 eV, hole barrier 0.29 eV, dipole +0.77 eV and work of separation 2.60 J/m², with a bare ionisation energy of 4.41 eV for InGaSb₂ and Ti–Sb nearest across (its joined cell's furthest atom, of Sb, moved 1.30 Å; less sure, for charge in r²SCAN's own bands, a negative barrier and a rearranged joined cell)"], "bonding": "shortest distance across 2.52 Å (Ti–Ga, the film's atom first); contacts within 1.17 times their covalent radii and 0.7 Å of both atoms' shortest: Ti–Ga 10.6 per nm² at 2.52–3.00 Å, Ti–Sb 10.6 per nm² at 2.68–2.93 Å", "structure": {"cell_A": [[4.445, 6.388, 0.0], [-8.889, 6.388, 0.0], [0.0, 0.0, 48.0]], "symbols": "In Sb Ga Sb In Sb Ga Sb In Sb Ga Sb In Sb Ga Sb In Sb Ga Sb In Sb Ga Sb In Sb Ga Sb In Sb Ga Sb In Sb Ga Sb In Sb Ga Sb In Sb Ga Sb In Sb Ga Sb In Sb Ga Sb In Sb Ga Sb In Sb Ga Sb Al Ti N Ti Al Ti N Ti Al Ti N Ti Al Ti N Ti Al Ti N Ti Al Ti N Ti Al Ti N Ti Al Ti N Ti Al Ti N Ti Al Ti N Ti Al Ti N Ti Al Ti N Ti Al Ti N Ti Al Ti N Ti Al Ti N Ti Al Ti N Ti Al Ti N Ti Al Ti N Ti Al Ti N Ti Al Ti N Ti Al Ti N Ti Al Ti N Ti", "substrate_atoms": 60, "positions_from_the_learned_potential_A": [[-4.45, 5.94, 7.86], [-2.23, 10.85, 7.11], [-2.22, 9.63, 9.49], [-4.44, 8.14, 9.55], [-4.44, 6.39, 11.77], [-2.22, 11.07, 11.77], [-2.22, 9.58, 13.99], [-4.44, 8.1, 13.99], [-4.44, 6.39, 16.21], [-2.22, 11.07, 16.21], [-2.22, 9.58, 18.44], [-4.44, 8.1, 18.44], [-4.44, 6.39, 20.66], [-2.22, 11.07, 20.66], [-2.19, 9.66, 22.92], [-4.4, 8.17, 22.84], [-4.42, 6.48, 25.03], [-2.15, 11.1, 25.22], [-5.53, 4.11, 27.56], [-4.3, 8.24, 27.39], [-4.45, 12.33, 7.86], [2.22, 4.46, 7.11], [2.23, 3.25, 9.49], [0.0, 1.75, 9.55], [0.0, 0.0, 11.77], [2.22, 4.68, 11.77], [2.22, 3.19, 13.99], [0.0, 1.71, 13.99], [0.0, 0.0, 16.21], [2.22, 4.68, 16.21], [2.22, 3.19, 18.44], [0.0, 1.71, 18.44], [0.0, 0.0, 20.66], [2.22, 4.68, 20.66], [-6.66, 9.54, 22.83], [0.01, 1.69, 22.9], [-4.46, 12.73, 25.09], [2.21, 4.64, 25.04], [2.66, 3.97, 27.54], [-0.28, 1.4, 27.5], [-0.01, 5.94, 7.86], [-2.23, 4.46, 7.11], [-2.22, 3.25, 9.49], [0.0, 8.14, 9.55], [-0.0, 6.39, 11.77], [-2.22, 4.68, 11.77], [-2.22, 3.19, 13.99], [-0.0, 8.1, 13.99], [-0.0, 6.39, 16.21], [-2.22, 4.68, 16.21], [-2.22, 3.19, 18.44], [-0.0, 8.1, 18.44], [-0.0, 6.39, 20.66], [-2.22, 4.68, 20.66], [-2.26, 3.1, 22.8], [-0.05, 8.08, 22.89], [-0.09, 6.2, 24.92], [-2.35, 4.57, 25.0], [-2.78, 4.05, 27.55], [-0.81, 6.93, 27.53], [-6.72, 9.43, 40.89], [-4.99, 9.61, 38.67], [2.82, 4.57, 37.5], [-6.74, 9.41, 36.34], [-5.0, 9.59, 34.14], [-6.75, 9.4, 31.93], [2.8, 4.57, 30.83], [-4.99, 9.62, 29.67], [-6.31, 6.53, 40.89], [-4.58, 6.71, 38.67], [-5.66, 8.06, 37.5], [-6.34, 6.51, 36.34], [-4.6, 6.69, 34.14], [-6.35, 6.51, 31.92], [-5.64, 8.05, 30.79], [-4.61, 6.65, 29.64], [-4.29, 11.17, 40.89], [-2.56, 11.35, 38.67], [-8.09, 6.32, 37.5], [-4.32, 11.15, 36.34], [-2.58, 11.34, 34.14], [-4.31, 11.15, 31.93], [-8.09, 6.33, 30.77], [-2.56, 11.36, 29.64], [-3.48, 5.37, 40.89], [-1.75, 5.55, 38.67], [-2.83, 6.9, 37.5], [-3.51, 5.34, 36.34], [-1.77, 5.53, 34.14], [-3.52, 5.36, 31.95], [-2.84, 6.9, 30.74], [-1.75, 5.51, 29.67], [-1.46, 10.01, 40.89], [-4.18, 3.8, 38.67], [-5.26, 5.16, 37.5], [-1.49, 9.99, 36.34], [-4.2, 3.79, 34.14], [-1.5, 9.97, 31.93], [-5.28, 5.14, 30.83], [-4.18, 3.81, 29.68], [-3.89, 8.27, 40.89], [-2.16, 8.45, 38.67], [-3.24, 9.8, 37.5], [-3.91, 8.25, 36.34], [-2.18, 8.43, 34.14], [-3.9, 8.24, 31.92], [-3.23, 9.8, 30.76], [-2.17, 8.45, 29.54], [-0.66, 4.21, 40.89], [1.08, 4.39, 38.67], [-0.0, 5.74, 37.5], [-0.68, 4.18, 36.34], [1.06, 4.37, 34.14], [-0.67, 4.18, 31.94], [-0.0, 5.75, 30.8], [1.07, 4.41, 29.63], [-3.08, 2.46, 40.89], [-1.35, 2.64, 38.67], [-2.43, 3.99, 37.5], [-3.1, 2.44, 36.34], [-1.37, 2.63, 34.14], [-3.1, 2.43, 31.95], [-2.43, 4.0, 30.87], [-1.37, 2.68, 29.64], [-1.06, 7.11, 40.89], [0.67, 7.29, 38.67], [-0.41, 8.64, 37.5], [-1.08, 7.09, 36.34], [0.65, 7.27, 34.14], [-1.1, 7.09, 31.92], [-0.42, 8.63, 30.77], [0.7, 7.3, 29.69], [-0.25, 1.3, 40.89], [-7.41, 7.87, 38.67], [0.4, 2.83, 37.5], [-0.28, 1.28, 36.34], [-7.43, 7.85, 34.14], [-0.27, 1.29, 31.92], [0.41, 2.84, 30.76], [-7.37, 7.88, 29.59], [1.77, 5.95, 40.89], [3.5, 6.13, 38.67], [2.42, 7.48, 37.5], [1.74, 5.93, 36.34], [3.48, 6.11, 34.14], [1.75, 5.93, 31.94], [2.45, 7.49, 30.79], [3.5, 6.09, 29.64]], "relaxed_positions_A": [[-4.45, 5.94, 7.86], [-2.23, 10.85, 7.11], [-2.22, 9.63, 9.49], [-4.44, 8.14, 9.55], [-4.44, 6.39, 11.77], [-2.22, 11.07, 11.77], [-2.22, 9.58, 13.99], [-4.44, 8.1, 13.99], [-4.44, 6.39, 16.21], [-2.22, 11.07, 16.21], [-2.22, 9.58, 18.44], [-4.44, 8.1, 18.44], [-4.44, 6.39, 20.66], [-2.22, 11.07, 20.66], [-2.18, 9.68, 22.94], [-4.39, 8.17, 22.85], [-4.37, 6.53, 25.09], [-2.12, 11.16, 25.2], [-5.54, 3.97, 27.52], [-4.18, 8.28, 27.39], [-4.45, 12.33, 7.86], [2.22, 4.46, 7.11], [2.23, 3.25, 9.49], [0.0, 1.75, 9.55], [0.0, 0.0, 11.77], [2.22, 4.68, 11.77], [2.22, 3.19, 13.99], [0.0, 1.71, 13.99], [0.0, 0.0, 16.21], [2.22, 4.68, 16.21], [2.22, 3.19, 18.44], [0.0, 1.71, 18.44], [0.0, 0.0, 20.66], [2.22, 4.68, 20.66], [-6.64, 9.56, 22.84], [0.02, 1.72, 22.88], [-4.42, 12.8, 25.1], [2.27, 4.68, 25.04], [2.83, 4.15, 27.54], [-0.31, 1.46, 27.48], [-0.01, 5.94, 7.86], [-2.23, 4.46, 7.11], [-2.22, 3.25, 9.49], [0.0, 8.14, 9.55], [0.0, 6.39, 11.77], [-2.22, 4.68, 11.77], [-2.22, 3.19, 13.99], [0.0, 8.1, 13.99], [0.0, 6.39, 16.21], [-2.22, 4.68, 16.21], [-2.22, 3.19, 18.44], [0.0, 8.1, 18.44], [0.0, 6.39, 20.66], [-2.22, 4.68, 20.66], [-2.26, 3.12, 22.81], [-0.04, 8.09, 22.88], [-0.04, 6.22, 24.94], [-2.31, 4.6, 24.99], [-2.66, 3.95, 27.54], [-0.89, 6.93, 27.51], [-6.75, 9.39, 40.9], [-5.02, 9.57, 38.67], [2.79, 4.53, 37.51], [-6.78, 9.37, 36.35], [-5.04, 9.55, 34.15], [-6.77, 9.37, 31.93], [2.78, 4.54, 30.79], [-5.01, 9.6, 29.65], [-6.35, 6.48, 40.9], [-4.62, 6.66, 38.67], [-5.7, 8.01, 37.51], [-6.37, 6.46, 36.35], [-4.64, 6.65, 34.15], [-6.37, 6.48, 31.92], [-5.66, 8.02, 30.75], [-4.64, 6.63, 29.61], [-4.33, 11.13, 40.9], [-2.6, 11.31, 38.67], [-8.12, 6.27, 37.51], [-4.35, 11.11, 36.35], [-2.62, 11.29, 34.15], [-4.33, 11.13, 31.92], [-8.12, 6.31, 30.72], [-2.58, 11.34, 29.63], [-3.52, 5.32, 40.9], [-1.79, 5.5, 38.67], [-2.87, 6.85, 37.51], [-3.54, 5.3, 36.35], [-1.81, 5.48, 34.15], [-3.53, 5.32, 31.93], [-2.87, 6.87, 30.71], [-1.78, 5.49, 29.66], [-1.5, 9.97, 40.9], [-4.21, 3.76, 38.67], [-5.29, 5.11, 37.51], [-1.52, 9.95, 36.35], [-4.23, 3.74, 34.15], [-1.52, 9.94, 31.92], [-5.31, 5.1, 30.79], [-4.19, 3.79, 29.64], [-3.92, 8.23, 40.9], [-2.19, 8.41, 38.67], [-3.27, 9.76, 37.51], [-3.95, 8.2, 36.35], [-2.21, 8.39, 34.15], [-3.93, 8.22, 31.9], [-3.25, 9.78, 30.74], [-2.19, 8.44, 29.54], [-0.69, 4.16, 40.9], [1.04, 4.34, 38.67], [-0.04, 5.69, 37.51], [-0.72, 4.14, 36.35], [1.02, 4.32, 34.15], [-0.68, 4.16, 31.94], [-0.03, 5.73, 30.76], [1.04, 4.38, 29.62], [-3.12, 2.42, 40.9], [-1.38, 2.6, 38.67], [-2.47, 3.95, 37.51], [-3.14, 2.4, 36.35], [-1.4, 2.58, 34.15], [-3.12, 2.4, 31.94], [-2.46, 3.97, 30.84], [-1.41, 2.66, 29.64], [-1.1, 7.06, 40.9], [0.64, 7.25, 38.67], [-0.44, 8.6, 37.51], [-1.12, 7.04, 36.35], [0.62, 7.23, 34.15], [-1.12, 7.06, 31.92], [-0.43, 8.6, 30.74], [0.69, 7.28, 29.65], [-0.29, 1.26, 40.9], [-7.45, 7.83, 38.67], [0.36, 2.79, 37.51], [-0.31, 1.24, 36.35], [-7.46, 7.81, 34.15], [-0.29, 1.25, 31.9], [0.39, 2.8, 30.73], [-7.39, 7.86, 29.58], [1.73, 5.9, 40.9], [3.46, 6.08, 38.67], [2.38, 7.43, 37.51], [1.71, 5.88, 36.35], [3.44, 6.07, 34.15], [1.72, 5.9, 31.94], [2.43, 7.46, 30.75], [3.47, 6.07, 29.62]], "largest_force_eV_per_A": 0.072}, "notes_on_the_results": {"warnings": ["Spin–orbit coupling may close or invert InGaSb₂'s gap, so its edges may be out by a few tenths of an eV.", "The Fermi level has reached r²SCAN's own conduction band, whose carriers hold it back, so the barriers are less sure. The edges are read just behind the relaxed atoms.", "A negative barrier's size isn't reliable, since the edges were corrected after the charge had settled, and the k-mesh misses the band's extremum. It means that there is little or no barrier, and that the other is about the gap.", "The joined cell has rearranged, moving an atom of Sb in InGaSb₂ by 1.5 Å, and another search could end elsewhere.", "The comparison with measurements had no search of the whole zone, and took every spin–orbit shift from r²SCAN, so it doesn't test how the edges of InGaSb₂ are found here."]}, "run_times": ["structure search with the learned potential PET-MAD and D3 (148 atoms): 243 s on 16 vCPUs (AMD EPYC).", "r²SCAN+rVV10 potentials and edges of a bulk crystal in our DFT code (4 atoms): 4 s on 16 vCPUs (AMD EPYC).", "HSE06 band edges of a bulk crystal in our DFT code (4 atoms): 6 s on 16 vCPUs (AMD EPYC).", "r²SCAN+rVV10 relaxation of a slab in our DFT code, 5 runs (60 to 148 atoms): 46 to 399 s each on 16 vCPUs (AMD EPYC, Intel Xeon).", "r²SCAN+rVV10 single point of a slab in our DFT code, 5 runs (60 to 148 atoms): 72 to 350 s each on 16 vCPUs (AMD EPYC, Intel Xeon).", "HSE06 band edges of InGaSb₂, at listed points and over the zone, in our DFT code (4 atoms): 8 s on 16 vCPUs (AMD EPYC).", "HSE06 band edges of InGaSb₂ over the zone, without and with spin–orbit coupling, each started from r²SCAN, in our DFT code (4 atoms): 70 s on 16 vCPUs (Intel Xeon)."]}